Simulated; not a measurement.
{"material": "R-3c IrF₃(10-14) on Fm-3m Rb₂Te(110)", "family": "junctions of semiconductors and insulators", "design": {"substrate": "Rb2Te", "film": "IrF3", "fit": 1}, "method": "One abrupt interface between two stoichiometric slabs in vacuum, at 0 K, with the film strained to the substrate. Indices are on the axes of each space group's standard setting. Each crystal was relaxed beforehand in r²SCAN+rVV10 in VASP. The learned potential PET-MAD ranked its faces and endings, and with D3 chose the arrangement, and but for magnetic metals and some other magnets set the film's thinning and inner displacements and each slab's far face, which DFT holds as they are. r²SCAN+rVV10 in our DFT code (PAW, 480 eV, dipole correction) relaxed up to 6 Å on each side of the interface, and the same atoms of each slab alone, for up to three pairs of endings. The values are those of the pair with the highest work of separation less the cost of its two cuts, which is the potential's less what the bare slabs gain in DFT. Band edges are those of the unstrained bulk crystals in HSE06, plus any spin–orbit shift from r²SCAN in VASP, lined up by the atoms' potentials in each slab's middle, and followed to the interface along any field there.", "check_against_measurements": {"summary": "The valence offsets were compared with published measurements on 103 pairs, whatever face was measured, and the conduction offsets on 40, many of them derived from measured gaps. They were 0.91 and 0.93 eV off (root mean square). Half of the valence offsets were within 0.38 eV, but 19 missed by over 1 eV, and the worst by 3.9 eV. Sorted afterwards, those with a face that is said to be made neutral by a partly filled plane, or with a warning of a field, did no better than predicting no change, and those with a gap of over 6 eV were about 1.2 eV off. The work and the dipole are unchecked. About a fifth of the library was added after this comparison: most of its magnets, ordered alloys and semimetals, every crystal of over 24 atoms, and those with Pr, Nd or a noble gas.", "properties": {"valence offset": {"bar": "missed, with a mean error in a change of 0.92 eV, against a bar of 0.35 and 1.76 for predicting no change", "least_change_taken_as_resolved": "0.95 eV"}, "conduction offset": {"bar": "missed, with a mean error in a change of 0.70 eV, against a bar of 0.35 and 1.42 for predicting no change", "least_change_taken_as_resolved": "0.95 eV"}}}, "known_limit": "Our DFT code often warns that a k-mesh, which is shifted off Γ, lacks the crystal's symmetry. For 107 bulk crystals with that warning, the HSE06 gaps were within 0.1 eV of VASP's. Its effect on the slabs is untested.", "warnings": ["Nothing tests how far the two crystals would react in time, or whether this interface could be grown. Other faces, endings or oxygen contents can give very different values."], "caution": "Some of these results are doubtful; see the notes after them.", "substrate": {"formula": "Rb2Te", "space_group": "Fm-3m", "lattice_lengths_A": [8.488, 8.488, 8.488], "face": "(110)", "cells_in_the_ending": 1, "outer_planes_before_relaxing": "Rb₂Te, Rb₂Te at 3.0 Å", "on_the_relaxed_bare_face": "each element's outermost atom lies at a depth of 0.0 Å for Rb and 0.1 Å for Te", "hse06_gap_eV": 2.52, "r2scan_rvv10_gap_without_spin_orbit_coupling_eV": 2.21, "spin_orbit_coupling_included": true, "bare_ionisation_energy_eV": 4.2, "bare_electron_affinity_eV": 1.68}, "film": {"formula": "IrF3", "space_group": "R-3c", "lattice_lengths_A": [4.888, 4.888, 13.604], "face": "(10-14)", "cells_in_the_ending": 1, "outer_planes_before_relaxing": "F, F at 0.9 Å, Ir₂F₂ at 1.8 Å, F₂ at 2.7 Å (the cut goes through a plane of F₂, and leaves it partly filled, with F)", "on_the_relaxed_bare_face": "each element's outermost atom lies at a depth of 0.0 Å for F and 1.3 Å for Ir", "note": "The lattice lengths are the unstrained crystal's, and the bare levels the strained film's.", "hse06_gap_eV": 3.23, "r2scan_rvv10_gap_without_spin_orbit_coupling_eV": 1.74, "spin_orbit_coupling_included": true, "bare_ionisation_energy_eV": 8.23, "bare_electron_affinity_eV": 5.0}, "fit": "3 cells of IrF₃(10-14) on 2 of Rb₂Te(110), with [3-2-1-1] along [001], in 101.9 Å² and 204 atoms; the film is strained by +0.3% and −4.3% in the plane and +0.9% along its normal", "values": {"valence_offset_eV": -1.02, "conduction_offset_eV": -0.31, "work_of_separation_J_per_m2": 1.63, "shortest_distance_across_A": 2.46, "interface_dipole_eV": 3.01, "alignment": "staggered (type II), with the lower conduction edge in IrF₃ and the higher valence edge in Rb₂Te"}, "standard_errors": {}, "definitions": {"valence_offset_eV": "The film's valence edge less the substrate's.", "conduction_offset_eV": "The film's conduction edge less the substrate's.", "work_of_separation_J_per_m2": "The energy to part the interface into two relaxed slabs, with the film still strained.", "shortest_distance_across_A": "The shortest distance between an atom of the substrate and one of the film.", "interface_dipole_eV": "How far joining raises the film's levels against the substrate's, from where a common vacuum level puts them."}, "search": ["the learned potential PET-MAD, with D3's dispersion, relaxed 30 placings of 3 pairs of endings, and has a work of separation of 1.60 J/m² for this one", "Rb₂Te ends, before relaxing and in one cell of its face, in Rb₂Te, Rb₂Te at 3.0 Å", "IrF₃ ends, before relaxing and in one cell of its face, in F, F at 0.9 Å, Ir₂F₂ at 1.8 Å, F₂ at 2.7 Å (the cut goes through a plane of F₂, and leaves it partly filled, with F)"], "other_endings": ["in the same DFT with IrF₃ ending in F₂, Ir₂F₂ at 0.9 Å, F₂ at 1.7 Å, F₂ at 2.7 Å, which ranks 0.18 J/m² behind: valence offset −0.40 eV, conduction offset +0.30 eV, dipole +3.63 eV and work of separation 1.44 J/m², with a bare ionisation energy of 8.23 eV for IrF₃ and Ir–Te nearest across (its joined cell's furthest atom, of F, moved 2.35 Å; less sure, for states deep in a bare slab's gap, a rearranged joined cell and a rearranged bare slab)", "in the same DFT with IrF₃ ending in F₂, Ir₂F₂ at 1.8 Å, F₂ at 2.7 Å, which ranks 0.19 J/m² behind: valence offset −0.67 eV, conduction offset +0.04 eV, dipole +3.52 eV and work of separation 1.56 J/m², with a bare ionisation energy of 8.39 eV for IrF₃ and F–Te nearest across (its joined cell's furthest atom, of F, moved 2.46 Å; less sure, for next to no gap in the joined cell, states deep in a bare slab's gap, a rearranged joined cell and a rearranged bare slab)"], "bonding": "shortest distance across 2.46 Å (Ir–Te, the film's atom first); contacts within 1.17 times their covalent radii and 0.7 Å of both atoms' shortest: Ir–Te 2.0 per nm² at 2.46–2.52 Å, F–Rb 16.7 per nm² at 2.48–3.15 Å, Ir–Rb 1.0 per nm² at 3.26 Å", "structure": {"cell_A": [[0.0, 8.488, 0.0], [-12.005, 0.0, 0.0], [0.0, 0.0, 50.4]], "symbols": "Rb Rb Te Rb Rb Te Rb Rb Te Rb Rb Te Rb Rb Te Rb Rb Te Rb Rb Te Rb Rb Te Rb Rb Te Rb Rb Te Rb Rb Te Rb Rb Te F F Ir Ir F F F F F F Ir Ir F F F F F F Ir Ir F F F F F F Ir Ir F F F F F F Ir Ir F F F F F F Ir Ir F F F F F F Ir Ir F F F F F F Ir Ir F F F F F F Ir Ir F F F F F F Ir Ir F F F F F F Ir Ir F F F F F F Ir Ir F F F F F F Ir Ir F F F F F F Ir Ir F F F F F F Ir Ir F F F F F F Ir Ir F F F F F F Ir Ir F F F F F F Ir Ir F F F F F F Ir Ir F F F F F F Ir Ir F F F F F F Ir Ir F F F F", "substrate_atoms": 36, "positions_from_the_learned_potential_A": [[-6.01, 6.22, 7.54], [-6.01, 2.26, 7.54], [-3.01, 4.24, 7.66], [-3.0, 2.11, 10.56], [-3.0, 6.38, 10.55], [-6.01, 8.49, 10.43], [-6.0, 6.37, 13.51], [-6.0, 2.12, 13.51], [-3.0, 4.24, 13.51], [-3.0, 2.12, 16.51], [-3.0, 6.37, 16.51], [-6.0, 0.0, 16.51], [-6.0, 6.31, 19.37], [-5.94, 2.17, 19.45], [-3.01, 4.19, 19.37], [-2.76, 0.23, 22.86], [-4.37, 5.16, 22.51], [-6.02, 0.02, 22.33], [-0.01, 6.22, 7.54], [-0.0, 2.26, 7.54], [-9.01, 4.24, 7.66], [-9.01, 2.11, 10.56], [-9.01, 6.38, 10.55], [-0.01, 8.49, 10.43], [0.0, 6.37, 13.51], [-12.0, 2.12, 13.51], [-9.0, 4.24, 13.51], [-9.0, 2.12, 16.51], [-9.0, 6.37, 16.51], [0.0, 0.0, 16.51], [-0.04, 6.08, 19.1], [-0.11, 2.48, 21.6], [-8.97, 4.24, 19.52], [-8.23, 2.69, 22.73], [-9.26, 6.96, 22.11], [-0.83, 5.8, 22.53], [-11.66, 1.8, 42.86], [-0.94, 4.69, 42.31], [-2.57, 4.69, 41.31], [-4.53, 1.83, 41.28], [-2.36, 6.66, 41.35], [-2.72, 2.7, 41.36], [-3.48, 0.36, 40.45], [-0.33, 2.18, 40.33], [-1.54, 4.63, 39.54], [-0.95, 8.36, 39.52], [-2.7, 0.24, 38.6], [-0.71, 3.07, 38.59], [-2.5, 2.22, 38.6], [-10.91, 3.92, 38.59], [-11.81, 1.52, 37.69], [-4.46, 0.61, 37.7], [-1.83, 0.11, 36.78], [-1.14, 3.87, 36.78], [-2.9, 4.23, 35.9], [-4.9, 1.4, 35.9], [-10.69, 3.37, 35.9], [-3.12, 2.26, 35.9], [-3.97, 8.34, 35.02], [-0.67, 1.76, 35.02], [-2.01, 4.11, 34.11], [-1.32, 7.86, 34.11], [-3.08, 8.22, 33.22], [-1.08, 2.56, 33.22], [-2.86, 1.7, 33.22], [-11.3, 3.42, 33.22], [-0.14, 1.02, 32.34], [-4.85, 0.1, 32.34], [-2.18, 8.1, 31.43], [-1.49, 3.37, 31.43], [-3.26, 3.73, 30.55], [-5.25, 0.9, 30.55], [-11.04, 2.87, 30.55], [-3.47, 1.76, 30.55], [-0.32, 5.01, 29.67], [-1.02, 1.26, 29.67], [-2.38, 3.55, 28.74], [-1.69, 7.38, 28.77], [-3.45, 7.69, 27.82], [-1.42, 2.04, 27.81], [-3.21, 1.17, 27.74], [-11.69, 2.97, 27.84], [-0.43, 0.64, 26.75], [-1.23, 5.41, 26.93], [-2.57, 7.53, 26.05], [-1.82, 2.86, 26.04], [-11.3, 0.65, 25.04], [-1.4, 6.1, 24.9], [-10.84, 2.58, 24.91], [-4.04, 1.14, 24.99], [-0.75, 1.21, 23.87], [-2.78, 2.91, 23.27], [-3.66, 4.63, 42.86], [-4.94, 7.52, 42.31], [-6.57, 7.52, 41.31], [-8.54, 4.66, 41.28], [-6.37, 1.0, 41.35], [-6.73, 5.53, 41.36], [-7.48, 3.19, 40.45], [-4.33, 5.01, 40.33], [-5.54, 7.46, 39.54], [-4.95, 2.7, 39.52], [-6.7, 3.07, 38.6], [-4.71, 5.9, 38.59], [-6.5, 5.05, 38.6], [-2.91, 6.75, 38.59], [-3.8, 4.35, 37.69], [-8.46, 3.44, 37.7], [-5.83, 2.94, 36.78], [-5.14, 6.7, 36.78], [-6.9, 7.06, 35.9], [-8.9, 4.23, 35.9], [-2.69, 6.2, 35.9], [-7.12, 5.09, 35.9], [-7.97, 2.68, 35.02], [-4.67, 4.59, 35.02], [-6.01, 6.94, 34.11], [-5.32, 2.2, 34.11], [-7.08, 2.56, 33.22], [-5.08, 5.39, 33.22], [-6.86, 4.53, 33.22], [-3.29, 6.25, 33.22], [-4.15, 3.85, 32.34], [-8.85, 2.93, 32.34], [-6.18, 2.44, 31.43], [-5.49, 6.2, 31.43], [-7.26, 6.56, 30.55], [-9.26, 3.73, 30.55], [-3.04, 5.7, 30.55], [-7.47, 4.59, 30.55], [-4.32, 7.84, 29.67], [-5.02, 4.09, 29.67], [-6.32, 6.39, 28.77], [-5.65, 1.64, 28.74], [-7.42, 1.98, 27.87], [-5.41, 4.83, 27.85], [-7.2, 3.96, 27.83], [-3.64, 5.71, 27.85], [-4.51, 3.31, 26.89], [-5.15, 7.99, 26.83], [-6.5, 1.66, 26.14], [-5.77, 5.62, 26.02], [-3.6, 3.11, 25.06], [-5.8, 0.16, 24.84], [-3.17, 5.09, 24.95], [-7.42, 3.6, 25.09], [-5.24, 3.29, 24.02], [-6.96, 5.4, 23.32], [-7.66, 7.46, 42.86], [-8.95, 1.86, 42.31], [-10.57, 1.86, 41.31], [-0.53, 7.49, 41.28], [-10.37, 3.83, 41.35], [-10.73, 8.36, 41.36], [-11.48, 6.02, 40.45], [-8.34, 7.84, 40.33], [-9.54, 1.8, 39.54], [-8.95, 5.53, 39.52], [-10.7, 5.9, 38.6], [-8.71, 0.24, 38.59], [-10.5, 7.88, 38.6], [-6.91, 1.09, 38.59], [-7.81, 7.17, 37.69], [-0.46, 6.27, 37.7], [-9.83, 5.77, 36.78], [-9.14, 1.04, 36.78], [-10.91, 1.4, 35.9], [-0.9, 7.06, 35.9], [-6.69, 0.54, 35.9], [-11.12, 7.92, 35.9], [-11.97, 5.51, 35.02], [-8.67, 7.42, 35.02], [-10.01, 1.28, 34.11], [-9.32, 5.03, 34.11], [-11.08, 5.39, 33.22], [-9.08, 8.22, 33.22], [-10.87, 7.36, 33.22], [-7.3, 0.59, 33.22], [-8.15, 6.67, 32.34], [-0.84, 5.76, 32.34], [-10.18, 5.27, 31.43], [-9.5, 0.54, 31.43], [-11.26, 0.9, 30.55], [-1.25, 6.56, 30.55], [-7.04, 0.04, 30.55], [-11.47, 7.42, 30.55], [-8.32, 2.18, 29.67], [-9.02, 6.92, 29.67], [-10.36, 0.76, 28.74], [-9.75, 4.51, 28.75], [-11.55, 4.95, 27.86], [-9.41, 7.69, 27.87], [-11.25, 6.91, 27.81], [-7.62, 0.02, 27.91], [-8.37, 6.15, 27.04], [-9.15, 2.43, 26.92], [-11.02, 4.79, 25.98], [-9.67, 0.02, 26.06], [-7.57, 5.67, 25.18], [-9.34, 3.88, 25.54], [-7.56, 7.64, 24.98], [-11.72, 7.17, 25.11], [-9.38, 5.42, 24.2], [-10.23, 0.62, 23.34]], "relaxed_positions_A": [[-6.01, 6.22, 7.54], [-6.01, 2.26, 7.54], [-3.01, 4.24, 7.66], [-3.0, 2.11, 10.56], [-3.0, 6.38, 10.55], [-6.01, 8.49, 10.43], [-6.0, 6.37, 13.51], [-6.0, 2.12, 13.51], [-3.0, 4.24, 13.51], [-3.0, 2.12, 16.51], [-3.0, 6.37, 16.51], [-6.0, 0.0, 16.51], [-6.05, 6.31, 19.36], [-5.95, 2.14, 19.43], [-3.1, 4.23, 19.36], [-2.73, 0.29, 22.77], [-4.32, 5.16, 22.55], [-6.02, -0.04, 22.38], [-0.01, 6.22, 7.54], [-0.0, 2.26, 7.54], [-9.01, 4.24, 7.66], [-9.01, 2.11, 10.56], [-9.01, 6.38, 10.55], [-0.01, 8.49, 10.43], [0.0, 6.37, 13.51], [-12.0, 2.12, 13.51], [-9.0, 4.24, 13.51], [-9.0, 2.12, 16.51], [-9.0, 6.37, 16.51], [0.0, 0.0, 16.51], [-0.06, 5.98, 19.09], [-0.1, 2.5, 21.68], [-8.98, 4.2, 19.62], [-8.1, 2.66, 22.83], [-9.3, 6.98, 22.1], [-0.76, 5.77, 22.63], [-11.68, 1.78, 42.84], [-0.96, 4.67, 42.28], [-2.59, 4.67, 41.29], [-4.55, 1.81, 41.26], [-2.38, 6.64, 41.33], [-2.74, 2.68, 41.34], [-3.49, 0.34, 40.43], [-0.35, 2.16, 40.31], [-1.55, 4.61, 39.52], [-0.96, 8.34, 39.5], [-2.71, 0.22, 38.58], [-0.72, 3.05, 38.57], [-2.51, 2.2, 38.58], [-10.93, 3.9, 38.57], [-11.82, 1.49, 37.67], [-4.47, 0.59, 37.68], [-1.84, 0.09, 36.76], [-1.15, 3.85, 36.76], [-2.92, 4.21, 35.88], [-4.92, 1.38, 35.88], [-10.7, 3.35, 35.88], [-3.13, 2.24, 35.88], [-3.98, 8.32, 35.0], [-0.68, 1.74, 35.0], [-2.02, 4.09, 34.09], [-1.33, 7.84, 34.09], [-3.09, 8.2, 33.2], [-1.09, 2.54, 33.2], [-2.88, 1.68, 33.2], [-11.31, 3.4, 33.2], [-0.16, 0.99, 32.32], [-4.86, 0.08, 32.32], [-2.2, 8.08, 31.41], [-1.51, 3.35, 31.41], [-3.27, 3.71, 30.53], [-5.27, 0.87, 30.53], [-11.06, 2.85, 30.53], [-3.49, 1.74, 30.53], [-0.34, 4.99, 29.65], [-1.04, 1.24, 29.65], [-2.39, 3.55, 28.73], [-1.7, 7.38, 28.75], [-3.46, 7.69, 27.8], [-1.43, 2.04, 27.8], [-3.22, 1.17, 27.76], [-11.69, 2.98, 27.82], [-0.41, 0.63, 26.78], [-1.25, 5.46, 26.95], [-2.59, 7.56, 26.02], [-1.8, 2.88, 26.03], [-11.28, 0.69, 25.07], [-1.42, 6.14, 24.97], [-10.83, 2.62, 24.88], [-4.0, 1.13, 24.98], [-0.77, 1.24, 23.96], [-2.76, 2.92, 23.28], [-3.68, 4.61, 42.84], [-4.96, 7.5, 42.28], [-6.59, 7.5, 41.29], [-8.55, 4.64, 41.26], [-6.38, 0.98, 41.33], [-6.74, 5.51, 41.34], [-7.49, 3.17, 40.43], [-4.35, 4.99, 40.31], [-5.55, 7.44, 39.52], [-4.97, 2.68, 39.5], [-6.71, 3.05, 38.58], [-4.72, 5.88, 38.57], [-6.52, 5.03, 38.58], [-2.93, 6.73, 38.57], [-3.82, 4.32, 37.67], [-8.48, 3.42, 37.68], [-5.84, 2.92, 36.76], [-5.15, 6.67, 36.76], [-6.92, 7.04, 35.88], [-8.92, 4.2, 35.88], [-2.7, 6.18, 35.88], [-7.13, 5.07, 35.88], [-7.98, 2.66, 35.0], [-4.68, 4.57, 35.0], [-6.02, 6.92, 34.09], [-5.33, 2.18, 34.09], [-7.1, 2.54, 33.2], [-5.09, 5.37, 33.2], [-6.88, 4.51, 33.2], [-3.31, 6.23, 33.2], [-4.16, 3.82, 32.32], [-8.86, 2.91, 32.32], [-6.2, 2.42, 31.41], [-5.51, 6.17, 31.41], [-7.27, 6.54, 30.53], [-9.27, 3.7, 30.53], [-3.05, 5.68, 30.53], [-7.49, 4.57, 30.53], [-4.34, 7.82, 29.65], [-5.04, 4.07, 29.65], [-6.32, 6.38, 28.76], [-5.66, 1.63, 28.72], [-7.41, 1.98, 27.85], [-5.4, 4.83, 27.83], [-7.2, 3.96, 27.86], [-3.64, 5.71, 27.84], [-4.48, 3.31, 26.9], [-5.18, 8.02, 26.85], [-6.46, 1.69, 26.13], [-5.76, 5.62, 26.01], [-3.59, 3.11, 25.06], [-5.77, 0.15, 24.87], [-3.17, 5.09, 25.02], [-7.41, 3.67, 25.2], [-5.25, 3.27, 24.03], [-6.98, 5.36, 23.37], [-7.68, 7.44, 42.84], [-8.96, 1.84, 42.28], [-10.59, 1.84, 41.29], [-0.55, 7.47, 41.26], [-10.38, 3.81, 41.33], [-10.74, 8.34, 41.34], [-11.49, 6.0, 40.43], [-8.35, 7.82, 40.31], [-9.56, 1.78, 39.52], [-8.97, 5.51, 39.5], [-10.71, 5.88, 38.58], [-8.73, 0.22, 38.57], [-10.52, 7.86, 38.58], [-6.93, 1.07, 38.57], [-7.82, 7.15, 37.67], [-0.47, 6.25, 37.68], [-9.85, 5.75, 36.76], [-9.16, 1.02, 36.76], [-10.92, 1.38, 35.88], [-0.91, 7.03, 35.88], [-6.7, 0.52, 35.88], [-11.13, 7.9, 35.88], [-11.99, 5.49, 35.0], [-8.68, 7.4, 35.0], [-10.02, 1.26, 34.09], [-9.33, 5.01, 34.09], [-11.1, 5.37, 33.2], [-9.09, 8.2, 33.2], [-10.88, 7.34, 33.2], [-7.31, 0.57, 33.2], [-8.16, 6.65, 32.32], [-0.86, 5.74, 32.32], [-10.2, 5.25, 31.41], [-9.51, 0.52, 31.41], [-11.27, 0.88, 30.53], [-1.27, 6.53, 30.53], [-7.06, 0.02, 30.53], [-11.49, 7.4, 30.53], [-8.34, 2.16, 29.65], [-9.04, 6.9, 29.65], [-10.38, 0.74, 28.72], [-9.77, 4.5, 28.72], [-11.56, 4.96, 27.85], [-9.4, 7.7, 27.85], [-11.25, 6.93, 27.84], [-7.6, 0.02, 27.87], [-8.3, 6.18, 27.05], [-9.14, 2.45, 26.89], [-11.07, 4.76, 25.95], [-9.65, 0.03, 26.05], [-7.56, 5.7, 25.2], [-9.36, 3.92, 25.55], [-7.56, 7.66, 25.0], [-11.72, 7.22, 25.13], [-9.39, 5.54, 24.29], [-10.23, 0.66, 23.37]], "largest_force_eV_per_A": 0.075}, "notes_on_the_results": {"warnings": ["The slab of Rb₂Te carries a field, by which its levels are put 0.12 eV higher at the interface than in its middle. The values are less sure for that.", "Alone, the slab of IrF₃ carries a field, by which its bare levels were moved 0.16 eV.", "Alone, the slab of IrF₃ has states deep in its gap, as a face that isn't fully reconstructed does. Its bare levels, the dipole and the work may therefore be far from a real surface's, and so may the line-up where the crystals hardly bond.", "The joined cell has next to no gap in r²SCAN, so the offsets depend on how the states there are filled.", "The joined cell has rearranged, moving an atom of Te in Rb₂Te by 2.8 Å, and another search could end elsewhere.", "Alone, the slab of IrF₃ has rearranged, moving an atom of F by 2.3 Å. Its bare levels are that slab's, and the work is measured against it."]}, "run_times": ["structure search with the learned potential PET-MAD and D3 (204 atoms): 794 s on 16 vCPUs (Intel Xeon).", "r²SCAN+rVV10 potentials and edges of a bulk crystal in our DFT code, 2 runs (3 to 8 atoms): 4 to 5 s each on 16 vCPUs (AMD EPYC).", "HSE06 band edges of a bulk crystal in our DFT code, 2 runs (3 to 8 atoms): 5 to 9 s each on 16 vCPUs (AMD EPYC).", "r²SCAN+rVV10 relaxation of a slab in our DFT code, 8 runs (36 to 204 atoms): 54 to 2,409 s each on 16 vCPUs (Intel Xeon).", "r²SCAN+rVV10 single point of a slab in our DFT code, 7 runs (36 to 204 atoms): 27 to 1,102 s each on 16 vCPUs (Intel Xeon)."]}